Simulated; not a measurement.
{"material": "Pm-3m TmTl(111) on P2₁/c La₂Si₂O₇(001)", "family": "metals on semiconductors and insulators", "design": {"substrate": "La2Si2O7", "film": "TmTl", "fit": 1}, "method": "One abrupt interface between two stoichiometric slabs in vacuum, at 0 K, with the film strained to the substrate. Indices are on the axes of each space group's standard setting. Each crystal was relaxed beforehand in r²SCAN+rVV10 in VASP. The learned potential PET-MAD ranked its faces and endings, and with D3 chose the arrangement, and but for magnetic metals and some other magnets set the film's thinning and inner displacements and each slab's far face, which DFT holds as they are. r²SCAN+rVV10 in our DFT code (PAW, 480 eV, dipole correction) relaxed up to 6 Å on each side of the interface, and the same atoms of each slab alone, for up to three pairs of endings. The values are those of the pair with the highest work of separation less the cost of its two cuts, which is the potential's less what the bare slabs gain in DFT. Band edges are those of the unstrained bulk crystals in HSE06, plus any spin–orbit shift from r²SCAN in VASP, lined up by the atoms' potentials in each slab's middle, and followed to the interface along any field there.", "check_against_measurements": {"summary": "The barriers were compared with published measurements on 249 pairs, whatever face was measured and with a pair's two barriers related by its measured gap, and were 0.45 eV off for electrons and 0.53 for holes (root mean square), with the largest misses on wide gaps. Their differences between two substrates under one metal beat predicting none, though for electrons only narrowly without the gaps of over 5 eV, but those between two metals on one substrate didn't: they were 0.44 eV off against 0.38, though 70% of those measured at 0.2 eV or more had the right sign. The works were compared with those of 62 pairs, mostly from liquid drops on ceramics or glass and then raised by 28% (the median by which the solid metals' calculated surface energies exceed their liquids' measured surface tensions), and were 0.76 J/m² too high on average, most of all on nitrides, SiC and diamond, and their differences were worse than predicting none (1.04 against 0.54 J/m²). The dipole is unchecked. Where two metals' barriers were calculated to differ by 0.65 eV or more, the measured difference was typically a third of that, so a ranking of metals is the calculation's, and may not hold in real contacts. The 25 electron barriers that were calculated at 0.6 eV or less, with 1.5 eV or more for holes, were 0.5 eV too low on average. About a fifth of the library was added after this comparison: most of its magnets, ordered alloys and semimetals, every crystal of over 24 atoms, and those with Pr, Nd or a noble gas. Eleven electron barriers with those metals, seven of them Cr's, were then 0.77 eV off, or 0.43 without Cr on BN, which was 2.2 eV too low. Three more were stopped unfinished.", "properties": {"electron barrier": {"bar": "missed, with an error in a change of substrate of 0.63 eV, against a bar of 0.40 and 1.31 for predicting no change", "least_change_taken_as_resolved": "0.65 eV"}, "hole barrier": {"bar": "missed, with an error in a change of substrate of 0.80 eV, against a bar of 0.40 and 1.71 for predicting no change", "least_change_taken_as_resolved": "0.8 eV"}}, "failed": {"a barrier's change between two metals on one substrate": "an error of 0.44 eV, against a bar of 0.40 and 0.38 for predicting no change", "work of separation": "an error in a change of 1.04 J/m², against a bar of 0.45 and 0.54 for predicting no change"}}, "known_limit": "Against measurements of liquid metals on crystals with a gap, this method's works of separation did worse than predicting no change. They are those of ideal, clean faces, and can be many times the measured ones, above all on diamond, SiC and nitrides. Where our DFT code holds a lanthanide's 4f shell in the core, it uses pslibrary's PAW files with an added f projector. That projector was set by agreement with VASP, so a repeat in VASP isn't wholly independent.", "warnings": ["The 4f electrons of Tm are held in the core, as for a trivalent atom, by pslibrary's PAW files with an added f projector that was set by agreement with VASP.", "Only those faces of La₂Si₂O₇ that have small cells were tried, so it may have one of lower energy.", "Nothing tests how far the two crystals would react in time, or whether this interface could be grown. Other faces, endings or oxygen contents can give very different values."], "caution": "Some of these results are doubtful; see the notes after them.", "substrate": {"formula": "La2Si2O7", "space_group": "P2_1/c", "lattice_lengths_A": [5.424, 8.746, 14.177], "face": "(001)", "cells_in_the_ending": 1, "outer_planes_before_relaxing": "LaO₂, SiO at 0.9 Å, LaO₂ at 2.1 Å, O₂ at 2.4 Å", "on_the_relaxed_bare_face": "each element's outermost atom lies at a depth of 0.0 Å for O, 1.0 Å for La and 1.1 Å for Si", "hse06_gap_eV": 6.95, "r2scan_rvv10_gap_without_spin_orbit_coupling_eV": 5.57, "spin_orbit_coupling_included": true, "bare_ionisation_energy_eV": 7.47, "bare_electron_affinity_eV": 0.52}, "film": {"formula": "TmTl", "space_group": "Pm-3m", "lattice_lengths_A": [3.707, 3.707, 3.707], "face": "(111)", "cells_in_the_ending": 1, "outer_planes_before_relaxing": "Tm, Tl at 1.1 Å, Tm at 2.1 Å", "on_the_relaxed_bare_face": "each element's outermost atom lies at a depth of 0.0 Å for Tm and 0.4 Å for Tl", "note": "The lattice lengths are the unstrained crystal's, and the bare levels the strained film's.", "bare_work_function_eV": 3.0}, "fit": "2 cells of TmTl(111) on 1 of La₂Si₂O₇(001), with [10-1] along [100], in 47.4 Å² and 90 atoms; the film is strained by +3.5% and −3.7% in the plane and +0.4% along its normal", "values": {"electron_barrier_eV": 1.12, "hole_barrier_eV": 5.83, "work_of_separation_J_per_m2": 2.04, "shortest_distance_across_A": 2.23, "interface_dipole_eV": 1.36}, "standard_errors": {"electron_barrier_eV": 0.08, "hole_barrier_eV": 0.08, "interface_dipole_eV": 0.08}, "definitions": {"electron_barrier_eV": "The substrate's conduction edge less the Fermi level.", "hole_barrier_eV": "The Fermi level less the substrate's valence edge.", "work_of_separation_J_per_m2": "The energy to part the interface into two relaxed slabs, with the film still strained.", "shortest_distance_across_A": "The shortest distance between an atom of the substrate and one of the film.", "interface_dipole_eV": "How far joining raises the film's levels against the substrate's, from where a common vacuum level puts them.", "standard_errors": "Rough allowances for tied endings, a field in a slab, charge in r²SCAN's bands or a semimetal's gap on the k-mesh. They aren't statistical, and leave out the method's own error."}, "search": ["the learned potential PET-MAD, with D3's dispersion, relaxed 64 placings of 4 pairs of endings, and has a work of separation of 1.86 J/m² for this one", "La₂Si₂O₇ ends, before relaxing and in one cell of its face, in LaO₂, SiO at 0.9 Å, LaO₂ at 2.1 Å, O₂ at 2.4 Å", "TmTl ends, before relaxing and in one cell of its face, in Tm, Tl at 1.1 Å, Tm at 2.1 Å", "the potential has no spin, and was given Y in place of Tm"], "other_endings": ["in the same DFT with TmTl ending in Tl, Tm at 1.1 Å, Tl at 2.1 Å, which ranks 0.47 J/m² behind: electron barrier 2.23 eV, hole barrier 4.72 eV, dipole +1.47 eV and work of separation 1.55 J/m², with a bare work function of 4.23 eV for TmTl and Tm–O nearest across (its joined cell's furthest atom, of Tl, moved 1.10 Å)", "in the same DFT with La₂Si₂O₇ ending in LaO, O at 0.4 Å, SiO at 1.2 Å, LaO₂ at 2.4 Å and TmTl ending in Tl, Tm at 1.1 Å, Tl at 2.1 Å, which ranks 0.64 J/m² behind: electron barrier 2.38 eV, hole barrier 4.56 eV, dipole +2.28 eV and work of separation 1.49 J/m², with a bare ionisation energy of 6.51 eV for La₂Si₂O₇, a bare work function of 4.23 eV for TmTl and Tm–O nearest across (its joined cell's furthest atom, of Tl, moved 1.90 Å; less sure, for a rearranged joined cell)"], "bonding": "shortest distance across 2.23 Å (Tm–O, the film's atom first); contacts within 1.17 times their covalent radii and 0.7 Å of both atoms' shortest: Tm–O 12.6 per nm² at 2.23–2.53 Å, Tl–La 6.3 per nm² at 3.48–3.61 Å, Tm–La 2.1 per nm² at 3.72 Å", "structure": {"cell_A": [[5.424, 0.0, 0.0], [0.0, 8.746, 0.0], [0.0, 0.0, 48.0]], "symbols": "O O La Si O O La O O O Si Si O O O La O O Si La O O O O La Si O O La O O O Si Si O O O La O O Si La O O O O La Si O O La O O O Si Si O O O La O O Si La O O Tl Tm Tl Tm Tl Tm Tl Tm Tl Tm Tl Tm Tl Tm Tl Tm Tl Tm Tl Tm Tl Tm Tl Tm", "substrate_atoms": 66, "positions_from_the_learned_potential_A": [[0.54, 3.92, 8.03], [3.5, 3.25, 7.41], [1.68, 2.15, 7.94], [4.41, 4.22, 8.35], [4.05, 5.78, 8.38], [1.25, 6.98, 9.55], [4.32, 7.54, 9.64], [0.1, 1.23, 9.62], [4.15, 3.62, 9.89], [2.94, 1.24, 9.85], [4.28, 2.06, 10.32], [1.47, 6.64, 11.1], [2.85, 7.35, 11.6], [1.41, 5.08, 11.57], [0.22, 7.45, 11.82], [1.46, 0.93, 11.87], [4.53, 1.91, 11.9], [1.96, 2.87, 13.0], [1.58, 4.43, 13.06], [4.2, 7.08, 13.75], [2.81, 5.11, 13.87], [0.22, 4.67, 13.94], [2.73, 0.29, 14.04], [0.14, 0.74, 14.1], [4.17, 2.7, 14.23], [1.37, 0.06, 14.92], [0.98, 7.25, 14.98], [3.78, 6.43, 16.05], [1.49, 5.32, 16.1], [2.77, 3.1, 16.24], [1.54, 0.69, 16.41], [0.18, 3.02, 16.49], [1.55, 2.23, 16.92], [4.07, 6.52, 17.63], [0.01, 5.73, 18.05], [4.07, 8.06, 18.13], [2.84, 5.65, 18.31], [4.12, 3.43, 18.44], [1.83, 2.32, 18.5], [4.63, 1.5, 19.56], [4.24, 8.68, 19.63], [1.44, 6.04, 20.32], [0.05, 8.01, 20.44], [2.88, 8.45, 20.51], [5.39, 4.08, 20.61], [2.8, 3.64, 20.67], [1.41, 1.67, 20.8], [4.04, 4.27, 21.5], [3.68, 5.83, 21.63], [1.19, 6.96, 22.54], [4.14, 7.83, 22.61], [0.05, 1.26, 22.93], [4.22, 3.62, 23.0], [2.89, 1.3, 23.18], [4.24, 2.12, 23.59], [1.35, 6.69, 24.1], [2.67, 7.45, 24.69], [1.34, 5.1, 24.41], [0.08, 7.48, 24.79], [1.38, 0.88, 25.07], [4.53, 2.03, 25.21], [1.95, 2.96, 25.84], [1.42, 4.47, 25.89], [4.1, 6.98, 26.67], [2.61, 5.14, 26.79], [0.04, 4.76, 26.71], [1.69, 3.41, 40.59], [4.41, 4.8, 39.65], [1.69, 6.21, 38.71], [1.69, 3.26, 37.36], [4.4, 4.68, 36.3], [1.69, 6.07, 35.16], [1.69, 3.15, 34.08], [4.47, 4.59, 32.98], [1.75, 5.88, 31.86], [1.48, 2.52, 30.47], [4.06, 4.42, 29.9], [1.34, 5.56, 28.76], [4.41, 7.79, 40.59], [1.69, 0.43, 39.65], [4.4, 1.83, 38.71], [4.4, 7.63, 37.36], [1.69, 0.31, 36.3], [4.4, 1.7, 35.16], [4.4, 7.53, 34.08], [1.58, 0.09, 32.91], [4.2, 1.61, 31.91], [4.25, 7.71, 30.42], [1.53, 8.74, 28.39], [3.86, 3.15, 27.1]], "relaxed_positions_A": [[0.54, 3.92, 8.03], [3.5, 3.25, 7.41], [1.68, 2.15, 7.94], [4.41, 4.22, 8.35], [4.05, 5.78, 8.38], [1.25, 6.98, 9.55], [4.32, 7.54, 9.64], [0.1, 1.23, 9.62], [4.15, 3.62, 9.89], [2.94, 1.24, 9.85], [4.28, 2.06, 10.32], [1.47, 6.64, 11.1], [2.85, 7.35, 11.6], [1.41, 5.08, 11.57], [0.22, 7.45, 11.82], [1.46, 0.93, 11.87], [4.53, 1.91, 11.9], [1.96, 2.87, 13.0], [1.58, 4.43, 13.06], [4.2, 7.08, 13.75], [2.81, 5.11, 13.87], [0.22, 4.67, 13.94], [2.73, 0.29, 14.04], [0.14, 0.74, 14.1], [4.17, 2.7, 14.23], [1.37, 0.06, 14.92], [0.98, 7.25, 14.98], [3.78, 6.43, 16.05], [1.49, 5.32, 16.1], [2.77, 3.1, 16.24], [1.54, 0.69, 16.41], [0.18, 3.02, 16.49], [1.55, 2.23, 16.92], [4.07, 6.52, 17.63], [0.01, 5.73, 18.05], [4.07, 8.06, 18.13], [2.84, 5.65, 18.31], [4.12, 3.43, 18.44], [1.83, 2.32, 18.5], [4.63, 1.5, 19.56], [4.24, 8.68, 19.63], [1.44, 6.04, 20.32], [0.05, 8.01, 20.44], [2.88, 8.45, 20.51], [5.39, 4.08, 20.61], [2.8, 3.64, 20.67], [1.41, 1.67, 20.8], [4.04, 4.29, 21.5], [3.67, 5.85, 21.59], [1.13, 6.89, 22.54], [4.15, 7.85, 22.64], [0.05, 1.29, 22.89], [4.22, 3.66, 23.0], [2.91, 1.32, 23.21], [4.26, 2.15, 23.59], [1.34, 6.68, 24.11], [2.67, 7.45, 24.64], [1.38, 5.1, 24.45], [0.06, 7.46, 24.79], [1.37, 0.88, 25.12], [4.61, 2.12, 25.18], [2.05, 2.95, 25.83], [1.46, 4.44, 25.92], [4.09, 7.01, 26.74], [2.63, 5.1, 26.87], [0.07, 4.7, 26.72], [1.71, 3.3, 40.38], [4.42, 4.69, 39.43], [1.7, 6.09, 38.5], [1.7, 3.15, 37.15], [4.41, 4.57, 36.08], [1.7, 5.96, 34.94], [1.7, 3.04, 33.86], [4.46, 4.49, 32.88], [1.72, 5.81, 31.77], [1.43, 2.42, 30.33], [4.08, 4.29, 29.87], [1.35, 5.48, 28.76], [4.42, 7.67, 40.38], [1.71, 0.32, 39.43], [4.42, 1.72, 38.5], [4.41, 7.52, 37.15], [1.7, 0.2, 36.08], [4.41, 1.58, 34.94], [4.41, 7.42, 33.86], [1.57, -0.01, 32.73], [4.15, 1.56, 31.75], [4.23, 7.59, 30.41], [1.43, 8.6, 28.45], [3.92, 3.16, 27.06]], "largest_force_eV_per_A": 0.054}, "notes_on_the_results": {"warnings": ["The slab of La₂Si₂O₇ carries a field, by which its levels are put 0.56 eV lower at the interface than in its middle. The values are less sure for that.", "The joined cell has rearranged, moving an atom of Tm in TmTl by 2.2 Å, and another search could end elsewhere.", "The crystals have begun to react or mix, and the values include that. These atoms have lost at least half of their shortest bonds to their own crystal, and are bonded to the other: 1 Tm of TmTl (from Tl to O).", "In the joined cell, through much of the slab of TmTl, some distances between neighbours have changed by about 0.3 Å beyond any strain, so it may no longer have the structure that is named."]}, "run_times": ["structure search with the learned potential PET-MAD and D3 (90 atoms): 298 s on 16 vCPUs (AMD EPYC).", "r²SCAN+rVV10 potentials and edges of a bulk crystal in our DFT code (44 atoms): 11 s on 16 vCPUs (AMD EPYC).", "HSE06 band edges of a bulk crystal in our DFT code (44 atoms): 19 s on 60 vCPUs (AMD EPYC).", "r²SCAN+rVV10 relaxation of a slab in our DFT code, 7 runs (24 to 90 atoms): 45 to 390 s each on 16 vCPUs (Intel Xeon).", "r²SCAN+rVV10 single point of a slab in our DFT code, 7 runs (24 to 90 atoms): 30 to 452 s each on 16 vCPUs (AMD EPYC, Intel Xeon)."]}